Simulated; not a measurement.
{"material": "Fm-3m Co₂FeSi(100) on Fm-3m KH(100)", "family": "metals on semiconductors and insulators", "design": {"substrate": "KH", "film": "Co2FeSi", "fit": 1}, "method": "One abrupt interface between two stoichiometric slabs in vacuum, at 0 K, with the film strained to the substrate. Indices are on the axes of each space group's standard setting. Each crystal was relaxed beforehand in r²SCAN+rVV10 in VASP. The learned potential PET-MAD ranked its faces and endings, and with D3 chose the arrangement, and but for magnetic metals and some other magnets set the film's thinning and inner displacements and each slab's far face, which DFT holds as they are. r²SCAN+rVV10 in our DFT code (PAW, 480 eV, dipole correction) relaxed up to 6 Å on each side of the interface, and the same atoms of each slab alone, for up to three pairs of endings. The values are those of the pair with the highest work of separation less the cost of its two cuts, which is the potential's less what the bare slabs gain in DFT. Band edges are those of the unstrained bulk crystals in HSE06, plus any spin–orbit shift from r²SCAN in VASP, lined up by the atoms' potentials in each slab's middle, and followed to the interface along any field there.", "check_against_measurements": {"summary": "The barriers were compared with published measurements on 249 pairs, whatever face was measured and with a pair's two barriers related by its measured gap, and were 0.45 eV off for electrons and 0.53 for holes (root mean square), with the largest misses on wide gaps. Their differences between two substrates under one metal beat predicting none, though for electrons only narrowly without the gaps of over 5 eV, but those between two metals on one substrate didn't: they were 0.44 eV off against 0.38, though 70% of those measured at 0.2 eV or more had the right sign. The works were compared with those of 62 pairs, mostly from liquid drops on ceramics or glass and then raised by 28% (the median by which the solid metals' calculated surface energies exceed their liquids' measured surface tensions), and were 0.76 J/m² too high on average, most of all on nitrides, SiC and diamond, and their differences were worse than predicting none (1.04 against 0.54 J/m²). The dipole is unchecked. Where two metals' barriers were calculated to differ by 0.65 eV or more, the measured difference was typically a third of that, so a ranking of metals is the calculation's, and may not hold in real contacts. The 25 electron barriers that were calculated at 0.6 eV or less, with 1.5 eV or more for holes, were 0.5 eV too low on average. About a fifth of the library was added after this comparison: most of its magnets, ordered alloys and semimetals, every crystal of over 24 atoms, and those with Pr, Nd or a noble gas. Eleven electron barriers with those metals, seven of them Cr's, were then 0.77 eV off, or 0.43 without Cr on BN, which was 2.2 eV too low. Three more were stopped unfinished.", "properties": {"electron barrier": {"bar": "missed, with an error in a change of substrate of 0.63 eV, against a bar of 0.40 and 1.31 for predicting no change", "least_change_taken_as_resolved": "0.65 eV"}, "hole barrier": {"bar": "missed, with an error in a change of substrate of 0.80 eV, against a bar of 0.40 and 1.71 for predicting no change", "least_change_taken_as_resolved": "0.8 eV"}}, "failed": {"a barrier's change between two metals on one substrate": "an error of 0.44 eV, against a bar of 0.40 and 0.38 for predicting no change", "work of separation": "an error in a change of 1.04 J/m², against a bar of 0.45 and 0.54 for predicting no change"}}, "known_limit": "Against measurements of liquid metals on crystals with a gap, this method's works of separation did worse than predicting no change. They are those of ideal, clean faces, and can be many times the measured ones, above all on diamond, SiC and nitrides. Our DFT code often warns that a k-mesh, which is shifted off Γ, lacks the crystal's symmetry. For 107 bulk crystals with that warning, the HSE06 gaps were within 0.1 eV of VASP's. Its effect on the slabs is untested.", "warnings": ["r²SCAN often makes a magnetic metal's moments too large, as it may Co₂FeSi's.", "Nothing tests how far the two crystals would react in time, or whether this interface could be grown. Other faces, endings or oxygen contents can give very different values."], "caution": "Some of these results are doubtful; see the notes after them.", "substrate": {"formula": "KH", "space_group": "Fm-3m", "lattice_lengths_A": [5.623, 5.623, 5.623], "face": "(100)", "cells_in_the_ending": 1, "outer_planes_before_relaxing": "KH, KH at 2.8 Å", "on_the_relaxed_bare_face": "each element's outermost atom lies at a depth of 0.0 Å for K and 0.0 Å for H", "hse06_gap_eV": 4.51, "r2scan_rvv10_gap_without_spin_orbit_coupling_eV": 3.82, "spin_orbit_coupling_included": false, "bare_ionisation_energy_eV": 4.45, "bare_electron_affinity_eV": -0.06}, "film": {"formula": "Co2FeSi", "space_group": "Fm-3m", "lattice_lengths_A": [5.587, 5.587, 5.587], "face": "(100)", "cells_in_the_ending": 1, "outer_planes_before_relaxing": "Co₂, FeSi at 1.4 Å, Co₂ at 2.8 Å", "on_the_relaxed_bare_face": "each element's outermost atom lies at a depth of 0.0 Å for Co, 1.2 Å for Si and 1.2 Å for Fe", "note": "The lattice lengths are the unstrained crystal's, and the bare levels the strained film's.", "bare_work_function_eV": 4.27}, "fit": "1 cell of Co₂FeSi(100) on 1 of KH(100), with [01-1] along [011], in 15.8 Å² and 34 atoms; the film is strained by +0.7% and +0.7% in the plane and −0.7% along its normal", "values": {"electron_barrier_eV": 0.38, "hole_barrier_eV": 4.12, "work_of_separation_J_per_m2": 0.9, "shortest_distance_across_A": 1.74, "interface_dipole_eV": 3.95}, "standard_errors": {}, "definitions": {"electron_barrier_eV": "The substrate's conduction edge less the Fermi level.", "hole_barrier_eV": "The Fermi level less the substrate's valence edge.", "work_of_separation_J_per_m2": "The energy to part the interface into two relaxed slabs, with the film still strained.", "shortest_distance_across_A": "The shortest distance between an atom of the substrate and one of the film.", "interface_dipole_eV": "How far joining raises the film's levels against the substrate's, from where a common vacuum level puts them."}, "search": ["the learned potential PET-MAD, with D3's dispersion, relaxed 32 placings of 2 pairs of endings, and has a work of separation of 0.50 J/m² for this one", "KH ends, before relaxing and in one cell of its face, in KH, KH at 2.8 Å", "Co₂FeSi ends, before relaxing and in one cell of its face, in Co₂, FeSi at 1.4 Å, Co₂ at 2.8 Å", "the potential has no spin, and was given Ni in place of Co and Cr in place of Fe", "in the search, magnetic Co₂FeSi kept its bulk's structure throughout"], "other_endings": ["in the same DFT with Co₂FeSi ending in FeSi, Co₂ at 1.4 Å, FeSi at 2.8 Å, which ranks 0.33 J/m² behind: electron barrier 0.91 eV, hole barrier 3.60 eV, dipole +3.33 eV and work of separation 0.77 J/m², with a bare work function of 4.18 eV for Co₂FeSi and Fe–H nearest across (its joined cell's furthest atom, of H, moved 2.04 Å; less sure, for a rearranged joined cell)"], "bonding": "shortest distance across 1.74 Å (Co–H, the film's atom first); contacts within 1.17 times their covalent radii and 0.7 Å of both atoms' shortest: Co–H 12.6 per nm² at 1.74–1.75 Å", "magnetism": ["bulk Co₂FeSi is ferromagnetic, with 1.5 µB on Co and 3.1 µB on Fe and 6.0 µB for each formula unit, which came lowest from 10 collinear starts in VASP's r²SCAN before it was relaxed, by 186 meV for each magnetic atom; longer and non-collinear orders weren't tried, and the real crystal's may differ", "in our DFT code's spheres, which differ from VASP's, its magnetic atoms nearest the interface have 1.2 µB on Co, against 1.6 µB on Co at the bare face; inside the slab they have 3.1 µB on Fe and 1.5 µB on Co", "with spins started as in the bulk, the joined cell has 28.6 µB, and its parts 29.2"], "moments_of_the_structures_atoms_bohr_magnetons": [0.0, -0.0, 0.0, -0.0, -0.0, -0.0, -0.0, -0.0, -0.0, -0.0, -0.0, -0.01, -0.02, -0.02, 3.26, 0.02, 1.57, 1.57, 3.06, -0.01, 1.51, 1.51, 3.09, -0.01, 1.47, 1.47, 3.02, -0.02, 1.36, 1.35, 2.85, -0.04, 1.2, 1.23], "structure": {"cell_A": [[3.976, 0.0, 0.0], [0.0, 3.976, 0.0], [0.0, 0.0, 46.08]], "symbols": "K H K H K H K H K H K H K H Fe Si Co Co Fe Si Co Co Fe Si Co Co Fe Si Co Co Fe Si Co Co", "substrate_atoms": 14, "positions_from_the_learned_potential_A": [[3.98, 3.98, 7.02], [1.98, 1.99, 7.07], [2.0, 2.0, 9.84], [3.97, 0.0, 9.83], [0.0, 0.0, 12.64], [1.99, 1.99, 12.64], [1.99, 1.99, 15.46], [3.98, -0.0, 15.46], [0.0, 0.0, 18.27], [1.99, 1.99, 18.27], [1.98, 1.99, 21.06], [3.95, 0.0, 21.03], [3.93, 0.01, 23.8], [1.92, 2.02, 23.93], [2.84, 1.17, 39.06], [0.85, 3.16, 39.06], [2.84, 3.16, 37.67], [0.85, 1.17, 37.67], [0.85, 3.16, 36.28], [2.84, 1.17, 36.28], [0.85, 1.17, 34.9], [2.84, 3.16, 34.9], [2.84, 1.17, 33.51], [0.85, 3.16, 33.51], [2.84, 3.16, 32.12], [0.85, 1.17, 32.12], [0.85, 3.16, 30.74], [2.84, 1.17, 30.74], [0.85, 1.17, 29.35], [2.84, 3.16, 29.35], [2.84, 1.17, 27.96], [0.85, 3.16, 27.96], [2.84, 3.16, 26.57], [0.85, 1.17, 26.57]], "relaxed_positions_A": [[3.98, 3.98, 7.02], [1.98, 1.99, 7.07], [2.0, 2.0, 9.84], [3.97, 0.0, 9.83], [0.0, 0.0, 12.64], [1.99, 1.99, 12.64], [1.99, 1.99, 15.46], [3.98, 0.0, 15.46], [0.0, 0.0, 18.27], [1.99, 1.99, 18.27], [2.0, 2.0, 21.03], [3.99, 0.01, 21.03], [4.01, 0.06, 24.07], [2.17, 2.0, 25.26], [3.11, 1.05, 38.85], [1.12, 3.04, 38.85], [3.11, 3.04, 37.46], [1.12, 1.05, 37.46], [1.12, 3.04, 36.07], [3.11, 1.05, 36.07], [1.12, 1.05, 34.69], [3.11, 3.04, 34.69], [3.11, 1.05, 33.3], [1.12, 3.04, 33.3], [3.11, 3.04, 31.91], [1.12, 1.05, 31.91], [1.12, 3.04, 30.51], [3.12, 1.05, 30.5], [1.15, 1.05, 29.18], [3.1, 3.03, 29.18], [3.19, 0.99, 27.72], [1.02, 3.12, 27.71], [2.95, 2.95, 26.51], [1.24, 1.19, 26.49]], "largest_force_eV_per_A": 0.072}, "notes_on_the_results": {"warnings": ["The slab of KH carries a field, by which its levels are put 0.19 eV lower at the interface than in its middle. The values are less sure for that.", "The joined cell has rearranged, moving an atom of H in KH by 1.4 Å, and another search could end elsewhere."]}, "run_times": ["structure search with the learned potential PET-MAD and D3 (34 atoms): 84 s on 16 vCPUs (AMD EPYC).", "r²SCAN+rVV10 potentials and edges of a bulk crystal in our DFT code (2 atoms): 6 s on 16 vCPUs (Intel Xeon).", "HSE06 band edges of a bulk crystal in our DFT code (2 atoms): 4 s on 16 vCPUs (AMD EPYC).", "r²SCAN+rVV10 relaxation of a slab in our DFT code, 2 runs (34 atoms): 2,481 to 3,634 s each on 16 vCPUs (Intel Xeon).", "r²SCAN+rVV10 relaxation of a slab in our DFT code, 5 runs (14 to 34 atoms): 24 to 766 s each on 16 vCPUs (Intel Xeon).", "r²SCAN+rVV10 single point of a slab in our DFT code, 4 runs (14 to 34 atoms): 20 to 372 s each on 16 vCPUs (Intel Xeon).", "r²SCAN+rVV10 single point of a slab in our DFT code (34 atoms): 2,662 s on 16 vCPUs (Intel Xeon)."]}